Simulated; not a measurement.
{"formula": "Na4Si2S5", "space_group": "P-1", "property": "band gap", "method": {"name": "HSE06, without phonons or spin–orbit coupling, but for the values that name the coupling", "program": "dft", "known_error": "In our tests on crystals other than halides to which it gave 4 to 6 eV, HSE06 missed 14 measured band gaps by 0.4 eV on average, nearly always too narrow, and 28 edges of absorption by as much, either way."}, "notes": ["Coordinates of k are in the reciprocal axes of the conventional cell."], "values": {"band_gap_eV": 4.2, "gap_type": "indirect", "valence_top_at": "zone-boundary point k = (0.5, 0.5, 0)", "conduction_bottom_at": "zone-boundary point k = (0, 0.5, 0.5)", "least_direct_gap_eV": 4.23, "least_direct_gap_at": "zone-boundary point k = (0.5, 0.5, 0)", "band_gap_with_spin_orbit_eV": 4.2}, "structure": {"cell": {"a": 6.736, "b": 7.711, "c": 10.028, "alpha": 73.37, "beta": 70.35, "gamma": 80.82}, "sites": [["Na", "1a", 0, 0, 0], ["Na", "1h", 0.5, 0.5, 0.5], ["Na", "2i", 0.078, 0.4816, 0.3153], ["Na", "2i", 0.204, 0.0018, 0.5949], ["Na", "2i", 0.27, 0.509, 0.899], ["Si", "2i", 0.3806, 0.1548, 0.1655], ["Si", "2i", 0.4263, 0.8403, 0.2273], ["S", "2i", 0.0739, 0.2425, 0.1524], ["S", "2i", 0.1753, 0.7486, 0.4177], ["S", "2i", 0.2729, 0.2488, 0.7498], ["S", "2i", 0.3748, 0.7487, 0.0494], ["S", "2i", 0.4548, 0.247, 0.3199]], "relaxed_in": "r²SCAN", "starting_structure": "a guess, made by putting other elements into another crystal's structure, and relaxing or resizing it with learned potentials"}, "ground_state": {"method": "r²SCAN", "program": "dft", "energy_above_hull_meV_per_atom": 0, "band_gap_eV": 3.67, "magnetic_order": "none"}, "notes_on_the_results": {"notes": ["Spin–orbit coupling doesn't change the gap in r²SCAN on this structure, and so is taken not to change HSE06's."]}, "run_times": {"this_property": ["HSE06 single point with band energies (22 atoms, 12 k-points, bands at 6 k-points): 38 s on 16 vCPUs (Intel Xeon).", "r²SCAN+SOC single point with band energies (22 atoms, 24 k-points, with a search for the band edges over many further k-points): 25 s on 16 vCPUs (Intel Xeon).", "Together these used 17 vCPU-minutes.", "Of these, the runs added for a study of the band edges with spin–orbit coupling (methods run: r²SCAN+SOC) used 6.7 vCPU-minutes.", "A calculation may also rest on runs that weren't added for it."]}}